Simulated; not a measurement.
{"series": "Ni clusters on bare GaN(10-10)", "what_changes": "the number of atoms", "about": "These values are gathered from the members' own records, and the series may have further members that aren't given here. A pair of members is compared in the methods that have both. The methods disagree on it if two put it in opposite orders, each by more than any stated margin, and it's otherwise too close to tell if one is within that margin. Signs are counted likewise. A percentage is null where the mean size is within the margin. Agreement between methods doesn't show that they're right.", "quantities": [{"quantity": "binding of the last atom, against a lone adatom, in eV", "methods_and_checks": ["Slab DFT in our DFT code, on the lowest flat and heaped clusters that a search with learned potentials and DFT found. Each semilocal method relaxed those, and any hybrid's or VASP's values are single points. A positive binding is a gain. One that breaks or much stretches a bond of the slab counts as reacted, and is used only where no other was found, or where most clusters react. A cluster is heaped if an atom sits on top of others, or stands over 1.2 Å above one and clearly further from the slab, so an upright one counts. Any other is called flat, and can be tilted, puckered or even three-dimensional. Either may be a saddle. This method missed our own marks against measurements. In r²SCAN+rVV10, dimers' binding on metals had a median error of 47% (0.09 eV; always guessing the measured median gives 34%), too strong in 6 of 14, with the right sign in 10 of 11 changes over 0.1 eV. Lone atoms' binding, nearly all on metals, had a median error of 26% (0.53 eV; always guessing the measured median gives 15%), too strong in 21 of 26, with the right sign in 48 of 62 changes over 0.1 eV. Whether the flat cluster of six is the lower gave the observed wetting in 50 of 59 pairs, and wrongly said 'wets' in 9 and 'does not wet' in 0, while guessing that metals alone are wetted gets 50. No nitride, silica or passivated face was among these. The search can miss a form's lowest cluster, and the slab, its mesh or a sheet's cell can be too small. A search of twice the effort from another seed, on 25 random pairs whose surface mostly stays intact, ended over 0.1 eV lower for 8 of 129 structures and as much higher for 1 (by at most 1.2 eV, or 11% of that one's binding against free atoms). It found 6 forms that the first hadn't, and missed 3. With a denser mesh (and a metal one layer thicker) or a wider sheet, the binding per atom of 12 clusters of four against free atoms moved by at most 0.09 eV (2%). Heaped less flat moved by at most 0.11 eV (10% of its mean size), but for one case whose new search missed the lowest heap, by 2.0 eV."], "members": [{"member": "2 atoms", "note": "Its own record lists doubts.", "r²SCAN+rVV10": 1.35, "PBEsol": 1.1, "rev-vdW-DF2": 0.94, "HSE06+D3(BJ)": 0.92}, {"member": "3 atoms", "note": "Its own record lists doubts.", "r²SCAN+rVV10": 0.88, "PBEsol": 1.14, "rev-vdW-DF2": 0.86}, {"member": "4 atoms", "note": "Its own record lists doubts.", "r²SCAN+rVV10": 1.11, "PBEsol": 1.07, "rev-vdW-DF2": 0.82}, {"member": "5 atoms", "note": "Its own record lists doubts.", "r²SCAN+rVV10": 1.29, "PBEsol": 1.2, "rev-vdW-DF2": 1.15}, {"member": "6 atoms", "note": "Its flat form's atoms differ in height by 0.9 Å, so that form isn't a level layer. Its own record lists doubts.", "r²SCAN+rVV10": 1.3, "PBEsol": 1.45, "rev-vdW-DF2": 0.99}], "agreement": {"margin": 0.05, "all methods": {"on_each_member's_sign": {"agree": 5, "disagree": 0}, "on_each_pair's_order": {"agree": 4, "disagree": 3, "too_close_to_tell": 3}}, "PBEsol against r²SCAN+rVV10": {"on_each_member's_sign": {"agree": 5, "disagree": 0}, "on_each_pair's_order": {"agree": 4, "disagree": 2, "too_close_to_tell": 4}, "mean_difference": 0.006, "mean_absolute_difference_as_percent_of_the_mean_size": 13.3, "mean_absolute_difference_in_changes_between_members_as_percent_of_their_mean_size": 111.5}, "rev-vdW-DF2 against r²SCAN+rVV10": {"on_each_member's_sign": {"agree": 5, "disagree": 0}, "on_each_pair's_order": {"agree": 6, "disagree": 1, "too_close_to_tell": 3}, "mean_difference": -0.234, "mean_absolute_difference_as_percent_of_the_mean_size": 19.7, "mean_absolute_difference_in_changes_between_members_as_percent_of_their_mean_size": 84.1}}}, {"quantity": "energy per atom over the bulk metal, in eV", "methods_and_checks": ["Slab DFT in our DFT code, on the lowest flat and heaped clusters that a search with learned potentials and DFT found. Each semilocal method relaxed those, and any hybrid's or VASP's values are single points. A positive binding is a gain. One that breaks or much stretches a bond of the slab counts as reacted, and is used only where no other was found, or where most clusters react. A cluster is heaped if an atom sits on top of others, or stands over 1.2 Å above one and clearly further from the slab, so an upright one counts. Any other is called flat, and can be tilted, puckered or even three-dimensional. Either may be a saddle. This method missed our own marks against measurements. In r²SCAN+rVV10, dimers' binding on metals had a median error of 47% (0.09 eV; always guessing the measured median gives 34%), too strong in 6 of 14, with the right sign in 10 of 11 changes over 0.1 eV. Lone atoms' binding, nearly all on metals, had a median error of 26% (0.53 eV; always guessing the measured median gives 15%), too strong in 21 of 26, with the right sign in 48 of 62 changes over 0.1 eV. Whether the flat cluster of six is the lower gave the observed wetting in 50 of 59 pairs, and wrongly said 'wets' in 9 and 'does not wet' in 0, while guessing that metals alone are wetted gets 50. No nitride, silica or passivated face was among these. The search can miss a form's lowest cluster, and the slab, its mesh or a sheet's cell can be too small. A search of twice the effort from another seed, on 25 random pairs whose surface mostly stays intact, ended over 0.1 eV lower for 8 of 129 structures and as much higher for 1 (by at most 1.2 eV, or 11% of that one's binding against free atoms). It found 6 forms that the first hadn't, and missed 3. With a denser mesh (and a metal one layer thicker) or a wider sheet, the binding per atom of 12 clusters of four against free atoms moved by at most 0.09 eV (2%). Heaped less flat moved by at most 0.11 eV (10% of its mean size), but for one case whose new search missed the lowest heap, by 2.0 eV."], "members": [{"member": "2 atoms", "note": "Its own record lists doubts.", "r²SCAN+rVV10": 1.39, "PBEsol": 1.64, "rev-vdW-DF2": 1.38}, {"member": "3 atoms", "note": "Its own record lists doubts.", "r²SCAN+rVV10": 1.32, "PBEsol": 1.44, "rev-vdW-DF2": 1.25}, {"member": "4 atoms", "note": "Its own record lists doubts.", "r²SCAN+rVV10": 1.23, "PBEsol": 1.36, "rev-vdW-DF2": 1.19}, {"member": "5 atoms", "note": "Its own record lists doubts.", "r²SCAN+rVV10": 1.14, "PBEsol": 1.29, "rev-vdW-DF2": 1.1}, {"member": "6 atoms", "note": "Its flat form's atoms differ in height by 0.9 Å, so that form isn't a level layer. Its own record lists doubts.", "r²SCAN+rVV10": 1.08, "PBEsol": 1.2, "rev-vdW-DF2": 1.06}], "agreement": {"margin": 0.04, "all methods": {"on_each_member's_sign": {"agree": 5, "disagree": 0}, "on_each_pair's_order": {"agree": 9, "disagree": 0, "too_close_to_tell": 1}}, "PBEsol against r²SCAN+rVV10": {"on_each_member's_sign": {"agree": 5, "disagree": 0}, "on_each_pair's_order": {"agree": 10, "disagree": 0}, "mean_difference": 0.154, "mean_absolute_difference_as_percent_of_the_mean_size": 12.5, "mean_absolute_difference_in_changes_between_members_as_percent_of_their_mean_size": 36.3}, "rev-vdW-DF2 against r²SCAN+rVV10": {"on_each_member's_sign": {"agree": 5, "disagree": 0}, "on_each_pair's_order": {"agree": 9, "disagree": 0, "too_close_to_tell": 1}, "mean_difference": -0.036, "mean_absolute_difference_as_percent_of_the_mean_size": 2.9, "mean_absolute_difference_in_changes_between_members_as_percent_of_their_mean_size": 17.5}}}, {"quantity": "heaped less flat, for the whole cluster (positive if flat is lower), in eV", "methods_and_checks": ["Slab DFT in our DFT code, on the lowest flat and heaped clusters that a search with learned potentials and DFT found. Each semilocal method relaxed those, and any hybrid's or VASP's values are single points. A positive binding is a gain. One that breaks or much stretches a bond of the slab counts as reacted, and is used only where no other was found, or where most clusters react. A cluster is heaped if an atom sits on top of others, or stands over 1.2 Å above one and clearly further from the slab, so an upright one counts. Any other is called flat, and can be tilted, puckered or even three-dimensional. Either may be a saddle. This method missed our own marks against measurements. In r²SCAN+rVV10, dimers' binding on metals had a median error of 47% (0.09 eV; always guessing the measured median gives 34%), too strong in 6 of 14, with the right sign in 10 of 11 changes over 0.1 eV. Lone atoms' binding, nearly all on metals, had a median error of 26% (0.53 eV; always guessing the measured median gives 15%), too strong in 21 of 26, with the right sign in 48 of 62 changes over 0.1 eV. Whether the flat cluster of six is the lower gave the observed wetting in 50 of 59 pairs, and wrongly said 'wets' in 9 and 'does not wet' in 0, while guessing that metals alone are wetted gets 50. No nitride, silica or passivated face was among these. The search can miss a form's lowest cluster, and the slab, its mesh or a sheet's cell can be too small. A search of twice the effort from another seed, on 25 random pairs whose surface mostly stays intact, ended over 0.1 eV lower for 8 of 129 structures and as much higher for 1 (by at most 1.2 eV, or 11% of that one's binding against free atoms). It found 6 forms that the first hadn't, and missed 3. With a denser mesh (and a metal one layer thicker) or a wider sheet, the binding per atom of 12 clusters of four against free atoms moved by at most 0.09 eV (2%). Heaped less flat moved by at most 0.11 eV (10% of its mean size), but for one case whose new search missed the lowest heap, by 2.0 eV."], "members": [{"member": "3 atoms", "note": "Its own record lists doubts.", "r²SCAN+rVV10": 0.8, "PBEsol": 0.92, "rev-vdW-DF2": 0.83}, {"member": "4 atoms", "note": "Its own record lists doubts.", "r²SCAN+rVV10": 0.7, "PBEsol": 0.41, "rev-vdW-DF2": 0.38, "HSE06+D3(BJ)": 1.19}, {"member": "5 atoms", "note": "Its own record lists doubts.", "r²SCAN+rVV10": 0.49, "PBEsol": 0.01, "rev-vdW-DF2": 0.17}, {"member": "6 atoms", "note": "Its flat form's atoms differ in height by 0.9 Å, so that form isn't a level layer. Its own record lists doubts.", "r²SCAN+rVV10": 0.42, "PBEsol": 0.24, "rev-vdW-DF2": 0.17, "HSE06+D3(BJ)": 0.26}], "agreement": {"margin": 0.05, "all methods": {"on_each_member's_sign": {"agree": 3, "disagree": 0, "too_close_to_tell": 1}, "on_each_pair's_order": {"agree": 5, "disagree": 1}}, "PBEsol against r²SCAN+rVV10": {"on_each_member's_sign": {"agree": 3, "disagree": 0, "too_close_to_tell": 1}, "on_each_pair's_order": {"agree": 5, "disagree": 1}, "mean_difference": -0.207, "mean_absolute_difference_as_percent_of_the_mean_size": 44.4, "mean_absolute_difference_in_changes_between_members_as_percent_of_their_mean_size": 141.5}, "rev-vdW-DF2 against r²SCAN+rVV10": {"on_each_member's_sign": {"agree": 4, "disagree": 0}, "on_each_pair's_order": {"agree": 5, "disagree": 0, "too_close_to_tell": 1}, "mean_difference": -0.215, "mean_absolute_difference_as_percent_of_the_mean_size": 38.2, "mean_absolute_difference_in_changes_between_members_as_percent_of_their_mean_size": 83.0}, "HSE06+D3(BJ) against r²SCAN+rVV10": {"on_each_member's_sign": {"agree": 2, "disagree": 0}, "on_each_pair's_order": {"agree": 1, "disagree": 0}, "mean_difference": 0.165, "mean_absolute_difference_as_percent_of_the_mean_size": 58.0, "mean_absolute_difference_in_changes_between_members_as_percent_of_their_mean_size": 232.1}}}]}